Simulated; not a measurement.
{"series": "Wet etching by OH⁻, with no further water molecules: Si(OH)₃ bound to a bridging C", "what_changes": "the group that leaves", "about": "These values are gathered from the members' own records, and the series may have further members that aren't given here. A pair of members is compared in the methods that have both. The methods disagree on it if two put it in opposite orders, each by more than any stated margin, and it's otherwise too close to tell if one is within that margin. Signs are counted likewise. A percentage is null where the mean size is within the margin. Agreement between methods doesn't show that they're right.", "quantities": [{"quantity": "the free-energy barrier at 25 °C, in kJ/mol, as the largest rise from the separate reactants, their complex or an intermediate", "methods_and_checks": ["Each cluster is a free molecule, whose name gives the bond that breaks after a dash, or as atoms 1 and 2 of its SMILES, and one step's rate isn't a film's etch rate. The functionals' values are def2-TZVPD single points by PySCF 2.15.1, in SMD water unless another continuum is named, on B3LYP-D4's structures, which a learned potential proposed, and with B3LYP-D4's vibrations. Any CCSD(T) is Psi4 1.11's DLPNO, with MP2's correction to the basis limit and ωB97M-V's solvation. The separate reactants are the cluster alone, and the etchant with its waters, each at 1 mol/L but for water, which is pure. Every method's barrier is along the path whose top is the lowest found by ωB97M-V, though it may start from a minimum beside that path, and every method's highest free energy is on that same path, which needn't be the lowest by the other methods. These calculations missed their check against measurements. ωB97M-V's barriers are 13 kJ/mol (17%) off on average for molecules in water, and order 49 of 53 clearly different pairs rightly, but its differences are about as far off as the measured ones are large. Against films' etch rates it's 27 kJ/mol (30%) off for Si, Ge and their compounds, and 44 (54%) too low for metals' oxides. It orders only 24 of 35 clear pairs of films rightly, and wrongly makes nitride faster than silica in dilute HF, and Ge slower than Si in H₂O₂.", "The continuum alone hydrates a small ion too weakly, so with few waters the separate reactants lie too high, by tens of kJ/mol where there are none, and the levels above them are too low. The barrier can still be much higher, with so little water to carry a proton or hydrate the group that leaves.", "Water's own path also runs in such a bath, so a barrier above water's doesn't mean that this etchant slows the step."], "members": [{"member": "Si(OH)₃–CH₃", "note": "Associative. Its record lists a doubt.", "ωB97M-V": 111.3, "PBE0-D3(BJ)": 114.8, "r²SCAN-D4": 111.7, "LC-ωPBE-D3(BJ)": 123.0, "CCSD(T)": 114.2, "ωB97M-V in C-PCM": 99.7}, {"member": "Si(OH)₃–CH₂SiH₃", "note": "Associative.", "ωB97M-V": 82.8, "PBE0-D3(BJ)": 86.0, "r²SCAN-D4": 81.6, "LC-ωPBE-D3(BJ)": 95.2, "CCSD(T)": 85.1, "ωB97M-V in C-PCM": 69.7}], "agreement": {"margin": 4.0, "all methods": {"on_each_member's_sign": {"agree": 2, "disagree": 0}, "on_each_pair's_order": {"agree": 1, "disagree": 0}}, "PBE0-D3(BJ) against ωB97M-V": {"on_each_member's_sign": {"agree": 2, "disagree": 0}, "on_each_pair's_order": {"agree": 1, "disagree": 0}, "mean_difference": 3.35, "mean_absolute_difference_as_percent_of_the_mean_size": 3.5, "mean_absolute_difference_in_changes_between_members_as_percent_of_their_mean_size": 1.1}, "r²SCAN-D4 against ωB97M-V": {"on_each_member's_sign": {"agree": 2, "disagree": 0}, "on_each_pair's_order": {"agree": 1, "disagree": 0}, "mean_difference": -0.4, "mean_absolute_difference_as_percent_of_the_mean_size": 0.8, "mean_absolute_difference_in_changes_between_members_as_percent_of_their_mean_size": 5.6}, "LC-ωPBE-D3(BJ) against ωB97M-V": {"on_each_member's_sign": {"agree": 2, "disagree": 0}, "on_each_pair's_order": {"agree": 1, "disagree": 0}, "mean_difference": 12.1, "mean_absolute_difference_as_percent_of_the_mean_size": 12.4, "mean_absolute_difference_in_changes_between_members_as_percent_of_their_mean_size": 2.5}, "CCSD(T) against ωB97M-V": {"on_each_member's_sign": {"agree": 2, "disagree": 0}, "on_each_pair's_order": {"agree": 1, "disagree": 0}, "mean_difference": 2.6, "mean_absolute_difference_as_percent_of_the_mean_size": 2.7, "mean_absolute_difference_in_changes_between_members_as_percent_of_their_mean_size": 2.1}, "ωB97M-V in C-PCM against ωB97M-V": {"on_each_member's_sign": {"agree": 2, "disagree": 0}, "on_each_pair's_order": {"agree": 1, "disagree": 0}, "mean_difference": -12.3, "mean_absolute_difference_as_percent_of_the_mean_size": 12.7, "mean_absolute_difference_in_changes_between_members_as_percent_of_their_mean_size": 5.3}}}, {"quantity": "the path's highest free energy above the separate reactants at 25 °C, in kJ/mol", "methods_and_checks": ["Each cluster is a free molecule, whose name gives the bond that breaks after a dash, or as atoms 1 and 2 of its SMILES, and one step's rate isn't a film's etch rate. The functionals' values are def2-TZVPD single points by PySCF 2.15.1, in SMD water unless another continuum is named, on B3LYP-D4's structures, which a learned potential proposed, and with B3LYP-D4's vibrations. Any CCSD(T) is Psi4 1.11's DLPNO, with MP2's correction to the basis limit and ωB97M-V's solvation. The separate reactants are the cluster alone, and the etchant with its waters, each at 1 mol/L but for water, which is pure. Every method's barrier is along the path whose top is the lowest found by ωB97M-V, though it may start from a minimum beside that path, and every method's highest free energy is on that same path, which needn't be the lowest by the other methods. These calculations missed their check against measurements. ωB97M-V's barriers are 13 kJ/mol (17%) off on average for molecules in water, and order 49 of 53 clearly different pairs rightly, but its differences are about as far off as the measured ones are large. Against films' etch rates it's 27 kJ/mol (30%) off for Si, Ge and their compounds, and 44 (54%) too low for metals' oxides. It orders only 24 of 35 clear pairs of films rightly, and wrongly makes nitride faster than silica in dilute HF, and Ge slower than Si in H₂O₂.", "The continuum alone hydrates a small ion too weakly, so with few waters the separate reactants lie too high, by tens of kJ/mol where there are none, and the levels above them are too low. The barrier can still be much higher, with so little water to carry a proton or hydrate the group that leaves.", "Water's own path also runs in such a bath, so a barrier above water's doesn't mean that this etchant slows the step."], "members": [{"member": "Si(OH)₃–CH₃", "ωB97M-V": 69.2, "PBE0-D3(BJ)": 69.1, "r²SCAN-D4": 62.3, "LC-ωPBE-D3(BJ)": 82.9, "CCSD(T)": 70.1, "ωB97M-V in C-PCM": 38.8}, {"member": "Si(OH)₃–CH₂SiH₃", "ωB97M-V": 36.3, "PBE0-D3(BJ)": 35.4, "r²SCAN-D4": 27.3, "LC-ωPBE-D3(BJ)": 50.8, "CCSD(T)": 37.2, "ωB97M-V in C-PCM": 5.0}], "agreement": {"margin": 4.0, "all methods": {"on_each_member's_sign": {"agree": 2, "disagree": 0}, "on_each_pair's_order": {"agree": 1, "disagree": 0}}, "PBE0-D3(BJ) against ωB97M-V": {"on_each_member's_sign": {"agree": 2, "disagree": 0}, "on_each_pair's_order": {"agree": 1, "disagree": 0}, "mean_difference": -0.5, "mean_absolute_difference_as_percent_of_the_mean_size": 0.9, "mean_absolute_difference_in_changes_between_members_as_percent_of_their_mean_size": 2.4}, "r²SCAN-D4 against ωB97M-V": {"on_each_member's_sign": {"agree": 2, "disagree": 0}, "on_each_pair's_order": {"agree": 1, "disagree": 0}, "mean_difference": -7.95, "mean_absolute_difference_as_percent_of_the_mean_size": 15.1, "mean_absolute_difference_in_changes_between_members_as_percent_of_their_mean_size": 6.4}, "LC-ωPBE-D3(BJ) against ωB97M-V": {"on_each_member's_sign": {"agree": 2, "disagree": 0}, "on_each_pair's_order": {"agree": 1, "disagree": 0}, "mean_difference": 14.1, "mean_absolute_difference_as_percent_of_the_mean_size": 26.7, "mean_absolute_difference_in_changes_between_members_as_percent_of_their_mean_size": 2.4}, "CCSD(T) against ωB97M-V": {"on_each_member's_sign": {"agree": 2, "disagree": 0}, "on_each_pair's_order": {"agree": 1, "disagree": 0}, "mean_difference": 0.9, "mean_absolute_difference_as_percent_of_the_mean_size": 1.7, "mean_absolute_difference_in_changes_between_members_as_percent_of_their_mean_size": 0.0}, "ωB97M-V in C-PCM against ωB97M-V": {"on_each_member's_sign": {"agree": 2, "disagree": 0}, "on_each_pair's_order": {"agree": 1, "disagree": 0}, "mean_difference": -30.9, "mean_absolute_difference_as_percent_of_the_mean_size": 58.5, "mean_absolute_difference_in_changes_between_members_as_percent_of_their_mean_size": 2.7}}}]}